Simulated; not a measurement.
{"formula": "FeV4S8", "space_group": "P6_3/mmc", "property": "altermagnetism and spin splitting", "method": {"name": "r²SCAN", "program": "dft", "known_error": "Its classing of a given order agreed with a second analysis for all 137 antiferromagnets in our tests, so it is as sure as the calculated order and structure."}, "notes": ["The remaining notes are on the crystal's structure and ground state.", "r²SCAN can give a metal moments that are too large, or that the real one lacks, and can choose the wrong order."], "caution": "The crystal's structure or ground state is in some doubt; see the notes after the results.", "structure": {"cell": {"a": 6.414, "c": 12.116}, "sites": [["Fe", "2a", 0, 0, 0], ["V", "2b", 0, 0, 0.25], ["V", "6h", 0.4938, 0.9876, 0.25], ["S", "4f", "1/3", "2/3", 0.1267], ["S", "12k", 0.1665, 0.333, 0.6296]], "relaxed_in": "r²SCAN", "starting_structure": "a guess, made by putting other elements into another crystal's structure, and relaxing or resizing it with learned potentials"}, "values": {"is_altermagnet": false, "largest_spin_moment_within_a_sphere_μB": 3.18, "best_other_order_less_best_altermagnet_meV_per_magnetic_atom": -58}, "ground_state": {"method": "r²SCAN", "program": "dft", "energy_above_hull_meV_per_atom": 54, "magnetic_order": "antiferromagnetic"}, "notes_on_the_results": {"notes": ["In the calculated order, spins are opposed in half of the Fe–V1 pairs at 3.03 Å and in none of the V2–V2 pairs at 3.09 Å. An element's sites are numbered as they come in the structure. The real crystal's pattern can be another.", "It isn't an altermagnet, since a translation takes one spin's atoms to the other's, which makes the two spins' bands the same at every k-point. Of the orders that were searched, the best altermagnet lies 58 meV per magnetic atom higher.", "The remaining notes are on the crystal's structure and ground state.", "Another structure of this formula, one built by analogy in space group P-1, lies 33 meV per atom below the crystal.", "In its magnetic order, a distortion shifts atoms by up to 0.06 Å, which is averaged out in the structure that is given.", "The ground state's bands, in r²SCAN, touch or overlap only slightly, and that functional can close a real gap."]}}